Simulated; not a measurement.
{"material": "P-4m2 AlInP₂(100) [zincblende (110)] on Cmc2₁ HfGeTe₄(010)", "family": "junctions of semiconductors and insulators", "design": {"substrate": "HfGeTe4", "film": "AlInP2", "fit": 1}, "method": "One abrupt interface between two stoichiometric slabs in vacuum, at 0 K, with the film strained to the substrate. Indices are on the axes of each space group's standard setting. Each crystal was relaxed beforehand in r²SCAN+rVV10 in VASP. The learned potential PET-MAD ranked its faces and endings, and with D3 chose the arrangement, and but for magnetic metals and some other magnets set the film's thinning and inner displacements and each slab's far face, which DFT holds as they are. r²SCAN+rVV10 in our DFT code (PAW, 480 eV, dipole correction) relaxed up to 6 Å on each side of the interface, and the same atoms of each slab alone, for up to three pairs of endings. The values are those of the pair with the highest work of separation less the cost of its two cuts, which is the potential's less what the bare slabs gain in DFT. Band edges are those of the unstrained bulk crystals in HSE06, plus any spin–orbit shift from r²SCAN in VASP, lined up by the atoms' potentials in each slab's middle, and followed to the interface along any field there.", "check_against_measurements": {"summary": "The valence offsets were compared with published measurements on 103 pairs, whatever face was measured, and the conduction offsets on 40, many of them derived from measured gaps. They were 0.91 and 0.93 eV off (root mean square). Half of the valence offsets were within 0.38 eV, but 19 missed by over 1 eV, and the worst by 3.9 eV. Sorted afterwards, those with a face that is said to be made neutral by a partly filled plane, or with a warning of a field, did no better than predicting no change, and those with a gap of over 6 eV were about 1.2 eV off. The work and the dipole are unchecked. About a fifth of the library was added after this comparison: most of its magnets, ordered alloys and semimetals, every crystal of over 24 atoms, and those with Pr, Nd or a noble gas.", "properties": {"valence offset": {"bar": "missed, with a mean error in a change of 0.92 eV, against a bar of 0.35 and 1.76 for predicting no change", "least_change_taken_as_resolved": "0.95 eV"}, "conduction offset": {"bar": "missed, with a mean error in a change of 0.70 eV, against a bar of 0.35 and 1.42 for predicting no change", "least_change_taken_as_resolved": "0.95 eV"}}}, "known_limit": "Our DFT code often warns that a k-mesh, which is shifted off Γ, lacks the crystal's symmetry. For 107 bulk crystals with that warning, the HSE06 gaps were within 0.1 eV of VASP's. Its effect on the slabs is untested.", "warnings": ["Spin–orbit coupling may close or invert HfGeTe₄'s gap, which these edges don't allow for, so they may be out by a few tenths of an eV.", "Under this face, AlInP₂'s ordered cell has planes with unlike shares of In and Al, where a random alloy's are alike. So its bare levels and the values belong to this ordering and ending, and needn't be the alloy's.", "AlInP₂ is a small ordered cell, which stands for a crystal whose mixed atoms are usually disordered. Its gap and band edges may differ from a random one's by a few tenths of an eV.", "Nothing tests how far the two crystals would react in time, or whether this interface could be grown. Other faces, endings or oxygen contents can give very different values."], "substrate": {"formula": "HfGeTe4", "space_group": "Cmc2_1", "lattice_lengths_A": [3.98, 16.195, 11.036], "face": "(010)", "cells_in_the_ending": 1, "outer_planes_before_relaxing": "Te, Te at 1.3 Å, Te at 1.6 Å, Hf at 2.2 Å", "on_the_relaxed_bare_face": "each element's outermost atom lies at a depth of 0.0 Å for Te, 2.1 Å for Hf and 3.3 Å for Ge", "hse06_gap_eV": 0.65, "r2scan_rvv10_gap_without_spin_orbit_coupling_eV": 0.48, "spin_orbit_coupling_included": true, "bare_ionisation_energy_eV": 4.66, "bare_electron_affinity_eV": 4.01}, "film": {"formula": "AlInP2", "space_group": "P-4m2", "lattice_lengths_A": [4.0, 4.0, 5.688], "face": "(100)", "cells_in_the_ending": 1, "outer_planes_before_relaxing": "AlP, InP at 2.0 Å", "on_the_relaxed_bare_face": "each element's outermost atom lies at a depth of 0.0 Å for P, 0.7 Å for Al and 2.2 Å for In", "note": "The lattice lengths are the unstrained crystal's, and the bare levels the strained film's.", "hse06_gap_eV": 2.19, "r2scan_rvv10_gap_without_spin_orbit_coupling_eV": 1.84, "spin_orbit_coupling_included": true, "bare_ionisation_energy_eV": 5.89, "bare_electron_affinity_eV": 3.71}, "fit": "2 cells of AlInP₂(100) on 1 of HfGeTe₄(010), with [010] along [100], in 43.9 Å² and 76 atoms; the film is strained by −0.5% and −3.0% in the plane and +1.6% along its normal", "values": {"valence_offset_eV": -0.51, "conduction_offset_eV": 1.03, "work_of_separation_J_per_m2": 0.38, "shortest_distance_across_A": 2.94, "interface_dipole_eV": 0.72, "alignment": "straddling (type I), with the lower conduction edge in HfGeTe₄ and the higher valence edge in HfGeTe₄"}, "standard_errors": {"work_of_separation_J_per_m2": 0.01, "valence_offset_eV": 0.04, "conduction_offset_eV": 0.04, "interface_dipole_eV": 0.13, "shortest_distance_across_A": 0.08}, "definitions": {"valence_offset_eV": "The film's valence edge less the substrate's.", "conduction_offset_eV": "The film's conduction edge less the substrate's.", "work_of_separation_J_per_m2": "The energy to part the interface into two relaxed slabs, with the film still strained.", "shortest_distance_across_A": "The shortest distance between an atom of the substrate and one of the film.", "interface_dipole_eV": "How far joining raises the film's levels against the substrate's, from where a common vacuum level puts them.", "standard_errors": "Rough allowances for tied endings, a field in a slab, charge in r²SCAN's bands or a semimetal's gap on the k-mesh. They aren't statistical, and leave out the method's own error."}, "search": ["the learned potential PET-MAD, with D3's dispersion, relaxed 32 placings of 2 pairs of endings, and has a work of separation of 0.39 J/m² for this one", "HfGeTe₄ ends, before relaxing and in one cell of its face, in Te, Te at 1.3 Å, Te at 1.6 Å, Hf at 2.2 Å", "AlInP₂ ends, before relaxing and in one cell of its face, in AlP, InP at 2.0 Å", "AlInP₂'s indices are on its ordered cell's axes, and its (100) is the (110) face of its parent zincblende"], "other_endings": ["in the same DFT with AlInP₂ ending in InP, AlP at 2.0 Å, which ranks 0.01 J/m² behind: valence offset −0.58 eV, conduction offset +0.96 eV, dipole +0.47 eV and work of separation 0.36 J/m², with a bare ionisation energy of 5.71 eV for AlInP₂ and In–Te nearest across (its joined cell's furthest atom, of In, moved 0.49 Å)", "another pair of endings ties with the first, in this ranking or in the potential's alone, so its values could have come first"], "bonding": "shortest distance across 2.94 Å (Al–Te, the film's atom first); contacts within 1.17 times their covalent radii and 0.7 Å of both atoms' shortest: Al–Te 2.3 per nm² at 2.94 Å", "structure": {"cell_A": [[3.98, 0.0, 0.0], [0.0, 11.036, 0.0], [0.0, 0.0, 57.6]], "symbols": "Te Te Te Hf Te Ge Ge Te Hf Te Te Te Te Te Te Hf Te Ge Ge Te Hf Te Te Te Te Te Te Hf Te Ge Ge Te Hf Te Te Te In P Al P In P Al P In P Al P In P Al P In P Al P In P Al P In P Al P In P Al P In P Al P In P Al P", "substrate_atoms": 36, "positions_from_the_learned_potential_A": [[0.0, 10.69, 6.74], [0.0, 2.1, 7.98], [1.98, 8.02, 8.32], [1.99, 0.03, 8.86], [1.99, 4.68, 9.99], [3.98, 7.64, 10.09], [1.99, 2.11, 10.77], [3.98, 10.21, 10.87], [0.0, 5.53, 11.99], [0.0, 2.52, 12.51], [1.99, 7.59, 12.82], [1.99, 5.19, 14.16], [1.99, 10.71, 14.77], [1.99, 2.07, 16.11], [3.98, 8.04, 16.41], [3.98, 0.01, 16.94], [0.0, 4.68, 18.09], [1.99, 7.61, 18.16], [3.98, 2.09, 18.86], [1.99, 10.2, 18.94], [1.99, 5.53, 20.09], [1.99, 2.52, 20.61], [0.0, 7.59, 20.92], [3.98, 5.19, 22.25], [3.98, 10.71, 22.87], [3.98, 2.07, 24.2], [1.99, 8.04, 24.51], [1.99, 0.0, 25.03], [1.99, 4.69, 26.17], [3.98, 7.62, 26.25], [1.99, 2.11, 26.93], [0.0, 10.2, 27.04], [0.0, 5.53, 28.16], [0.0, 2.51, 28.69], [1.99, 7.59, 28.93], [2.01, 5.26, 30.41], [3.96, 4.57, 50.29], [1.97, 0.39, 50.86], [1.98, 1.42, 48.73], [3.97, 2.69, 48.67], [3.96, 4.18, 46.61], [1.97, 0.19, 46.66], [1.97, 1.4, 44.62], [3.96, 2.66, 44.62], [3.96, 4.15, 42.59], [1.97, 0.17, 42.59], [1.97, 1.4, 40.55], [3.96, 2.66, 40.56], [3.96, 4.15, 38.52], [1.97, 0.17, 38.52], [1.97, 1.42, 36.53], [3.96, 2.69, 36.47], [3.96, 4.18, 34.39], [1.98, 0.1, 34.56], [1.96, 1.74, 32.93], [3.95, 2.76, 32.23], [3.96, 10.09, 50.29], [1.97, 5.9, 50.86], [1.98, 6.94, 48.73], [3.97, 8.21, 48.67], [3.96, 9.69, 46.61], [1.97, 5.71, 46.66], [1.97, 6.91, 44.62], [3.96, 8.18, 44.62], [3.96, 9.67, 42.59], [1.97, 5.69, 42.59], [1.97, 6.91, 40.55], [3.96, 8.18, 40.56], [3.96, 9.67, 38.52], [1.97, 5.69, 38.52], [1.97, 6.93, 36.5], [3.96, 8.2, 36.47], [3.97, 9.59, 34.33], [1.97, 5.71, 34.47], [1.98, 7.15, 32.58], [3.98, 8.34, 32.16]], "relaxed_positions_A": [[0.0, 10.69, 6.74], [0.0, 2.1, 7.98], [1.98, 8.02, 8.32], [1.99, 0.03, 8.86], [1.99, 4.68, 9.99], [3.98, 7.64, 10.09], [1.99, 2.11, 10.77], [3.98, 10.21, 10.87], [0.0, 5.53, 11.99], [0.0, 2.52, 12.51], [1.99, 7.59, 12.82], [1.99, 5.19, 14.16], [1.99, 10.71, 14.77], [1.99, 2.07, 16.11], [3.98, 8.04, 16.41], [3.98, 0.01, 16.94], [0.0, 4.68, 18.09], [1.99, 7.61, 18.16], [3.98, 2.09, 18.86], [1.99, 10.2, 18.94], [1.99, 5.53, 20.09], [1.99, 2.52, 20.61], [0.0, 7.59, 20.92], [3.98, 5.19, 22.25], [3.98, 10.71, 22.87], [3.98, 2.07, 24.2], [1.99, 8.04, 24.51], [1.99, 0.01, 25.04], [1.99, 4.69, 26.19], [3.98, 7.61, 26.25], [1.99, 2.1, 26.96], [0.0, 10.2, 27.04], [0.0, 5.54, 28.18], [0.0, 2.51, 28.71], [1.99, 7.59, 28.94], [2.0, 5.26, 30.43], [3.96, 4.58, 50.33], [1.97, 0.39, 50.91], [1.98, 1.42, 48.77], [3.97, 2.69, 48.71], [3.96, 4.18, 46.65], [1.97, 0.2, 46.71], [1.97, 1.4, 44.66], [3.96, 2.66, 44.66], [3.96, 4.16, 42.63], [1.97, 0.17, 42.63], [1.97, 1.4, 40.6], [3.96, 2.66, 40.6], [3.96, 4.16, 38.57], [1.97, 0.17, 38.57], [1.97, 1.41, 36.56], [3.96, 2.7, 36.5], [3.96, 4.17, 34.42], [1.97, 0.12, 34.57], [1.96, 1.74, 32.93], [3.95, 2.78, 32.25], [3.96, 10.09, 50.33], [1.97, 5.91, 50.91], [1.98, 6.94, 48.77], [3.97, 8.21, 48.71], [3.96, 9.7, 46.65], [1.97, 5.71, 46.71], [1.97, 6.92, 44.66], [3.96, 8.18, 44.66], [3.96, 9.67, 42.63], [1.97, 5.69, 42.63], [1.97, 6.92, 40.6], [3.96, 8.18, 40.6], [3.96, 9.67, 38.57], [1.97, 5.69, 38.57], [1.97, 6.93, 36.55], [3.96, 8.22, 36.5], [3.96, 9.6, 34.35], [1.97, 5.7, 34.51], [1.98, 7.17, 32.66], [3.97, 8.34, 32.17]], "largest_force_eV_per_A": 0.037}, "run_times": ["structure search with the learned potential PET-MAD and D3 (76 atoms): 150 s on 16 vCPUs (AMD EPYC).", "r²SCAN+rVV10 potentials and edges of a bulk crystal in our DFT code, 2 runs (4 to 12 atoms): 5 to 13 s each on 16 vCPUs (AMD EPYC, Intel Xeon).", "HSE06 band edges of a bulk crystal in our DFT code, 2 runs (4 to 12 atoms): 7 to 47 s each on 16 vCPUs (AMD EPYC, Intel Xeon).", "r²SCAN+rVV10 relaxation of a slab in our DFT code, 5 runs (36 to 76 atoms): 15 to 137 s each on 16 vCPUs (AMD EPYC, Intel Xeon).", "r²SCAN+rVV10 single point of a slab in our DFT code, 5 runs (36 to 76 atoms): 12 to 59 s each on 16 vCPUs (AMD EPYC, Intel Xeon)."]}